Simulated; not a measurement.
{"material": "Pm-3m TiRu(110) on I-42d CuAlTe₂(110)", "family": "metals on semiconductors and insulators", "design": {"substrate": "CuAlTe2", "film": "TiRu", "fit": 1}, "method": "One abrupt interface between two stoichiometric slabs in vacuum, at 0 K, with the film strained to the substrate. Indices are on the axes of each space group's standard setting. Each crystal was relaxed beforehand in r²SCAN+rVV10 in VASP. The learned potential PET-MAD ranked its faces and endings, and with D3 chose the arrangement, and but for magnetic metals and some other magnets set the film's thinning and inner displacements and each slab's far face, which DFT holds as they are. r²SCAN+rVV10 in our DFT code (PAW, 480 eV, dipole correction) relaxed up to 6 Å on each side of the interface, and the same atoms of each slab alone, for up to three pairs of endings. The values are those of the pair with the highest work of separation less the cost of its two cuts, which is the potential's less what the bare slabs gain in DFT. Band edges are those of the unstrained bulk crystals in HSE06, plus any spin–orbit shift from r²SCAN in VASP, lined up by the atoms' potentials in each slab's middle, and followed to the interface along any field there.", "check_against_measurements": {"summary": "The barriers were compared with published measurements on 249 pairs, whatever face was measured and with a pair's two barriers related by its measured gap, and were 0.45 eV off for electrons and 0.53 for holes (root mean square), with the largest misses on wide gaps. Their differences between two substrates under one metal beat predicting none, though for electrons only narrowly without the gaps of over 5 eV, but those between two metals on one substrate didn't: they were 0.44 eV off against 0.38, though 70% of those measured at 0.2 eV or more had the right sign. The works were compared with those of 62 pairs, mostly from liquid drops on ceramics or glass and then raised by 28% (the median by which the solid metals' calculated surface energies exceed their liquids' measured surface tensions), and were 0.76 J/m² too high on average, most of all on nitrides, SiC and diamond, and their differences were worse than predicting none (1.04 against 0.54 J/m²). The dipole is unchecked. Where two metals' barriers were calculated to differ by 0.65 eV or more, the measured difference was typically a third of that, so a ranking of metals is the calculation's, and may not hold in real contacts. The 25 electron barriers that were calculated at 0.6 eV or less, with 1.5 eV or more for holes, were 0.5 eV too low on average. About a fifth of the library was added after this comparison: most of its magnets, ordered alloys and semimetals, every crystal of over 24 atoms, and those with Pr, Nd or a noble gas. Eleven electron barriers with those metals, seven of them Cr's, were then 0.77 eV off, or 0.43 without Cr on BN, which was 2.2 eV too low. Three more were stopped unfinished.", "properties": {"electron barrier": {"bar": "missed, with an error in a change of substrate of 0.63 eV, against a bar of 0.40 and 1.31 for predicting no change", "least_change_taken_as_resolved": "0.65 eV"}, "hole barrier": {"bar": "missed, with an error in a change of substrate of 0.80 eV, against a bar of 0.40 and 1.71 for predicting no change", "least_change_taken_as_resolved": "0.8 eV"}}, "failed": {"a barrier's change between two metals on one substrate": "an error of 0.44 eV, against a bar of 0.40 and 0.38 for predicting no change", "work of separation": "an error in a change of 1.04 J/m², against a bar of 0.45 and 0.54 for predicting no change"}}, "known_limit": "Against measurements of liquid metals on crystals with a gap, this method's works of separation did worse than predicting no change. They are those of ideal, clean faces, and can be many times the measured ones, above all on diamond, SiC and nitrides. Our DFT code often warns that a k-mesh, which is shifted off Γ, lacks the crystal's symmetry. For 107 bulk crystals with that warning, the HSE06 gaps were within 0.1 eV of VASP's. Its effect on the slabs is untested.", "warnings": ["Nothing tests how far the two crystals would react in time, or whether this interface could be grown. Other faces, endings or oxygen contents can give very different values."], "substrate": {"formula": "CuAlTe2", "space_group": "I-42d", "lattice_lengths_A": [6.017, 6.017, 11.96], "face": "(110)", "cells_in_the_ending": 1, "outer_planes_before_relaxing": "CuAlTe₂, CuAlTe₂ at 2.2 Å", "on_the_relaxed_bare_face": "each element's outermost atom lies at a depth of 0.0 Å for Te, 1.0 Å for Cu and 1.2 Å for Al", "hse06_gap_eV": 2.11, "r2scan_rvv10_gap_without_spin_orbit_coupling_eV": 1.69, "spin_orbit_coupling_included": true, "bare_ionisation_energy_eV": 5.33, "bare_electron_affinity_eV": 3.22}, "film": {"formula": "TiRu", "space_group": "Pm-3m", "lattice_lengths_A": [3.064, 3.064, 3.064], "face": "(110)", "cells_in_the_ending": 1, "outer_planes_before_relaxing": "TiRu, TiRu at 2.2 Å", "on_the_relaxed_bare_face": "each element's outermost atom lies at a depth of 0.0 Å for Ti and 0.2 Å for Ru", "note": "The lattice lengths are the unstrained crystal's, and the bare levels the strained film's.", "bare_work_function_eV": 4.73}, "fit": "4 cells of TiRu(110) on 1 of CuAlTe₂(110), with [1-1-2] along [1-11], in 50.9 Å² and 84 atoms; the film is strained by −1.8% and −2.4% in the plane and +1.5% along its normal", "values": {"electron_barrier_eV": 1.13, "hole_barrier_eV": 0.98, "work_of_separation_J_per_m2": 2.12, "shortest_distance_across_A": 2.37, "interface_dipole_eV": 0.38}, "standard_errors": {}, "definitions": {"electron_barrier_eV": "The substrate's conduction edge less the Fermi level.", "hole_barrier_eV": "The Fermi level less the substrate's valence edge.", "work_of_separation_J_per_m2": "The energy to part the interface into two relaxed slabs, with the film still strained.", "shortest_distance_across_A": "The shortest distance between an atom of the substrate and one of the film.", "interface_dipole_eV": "How far joining raises the film's levels against the substrate's, from where a common vacuum level puts them."}, "search": ["the learned potential PET-MAD, with D3's dispersion, relaxed 32 placings, and has a work of separation of 2.27 J/m² for this one", "CuAlTe₂ ends, before relaxing and in one cell of its face, in CuAlTe₂, CuAlTe₂ at 2.2 Å", "TiRu ends, before relaxing and in one cell of its face, in TiRu, TiRu at 2.2 Å"], "other_endings": [], "bonding": "shortest distance across 2.37 Å (Ru–Al, the film's atom first); contacts within 1.17 times their covalent radii and 0.7 Å of both atoms' shortest: Ru–Al 3.9 per nm² at 2.37–2.87 Å, Ru–Cu 3.9 per nm² at 2.57–2.71 Å, Ti–Cu 3.9 per nm² at 2.76–3.01 Å, Ti–Te 7.9 per nm² at 2.81–2.85 Å, Ti–Al 3.9 per nm² at 2.96–2.98 Å, Ru–Te 3.9 per nm² at 3.08–3.23 Å", "structure": {"cell_A": [[7.339, 0.0, 0.0], [-2.406, 6.934, 0.0], [0.0, 0.0, 44.8]], "symbols": "Te Cu Al Te Te Cu Al Te Te Cu Al Te Te Cu Al Te Te Cu Al Te Te Cu Al Te Te Cu Al Te Te Cu Al Te Te Cu Al Te Ti Ru Ti Ru Ti Ru Ti Ru Ti Ru Ti Ru Ti Ru Ti Ru Ti Ru Ti Ru Ti Ru Ti Ru Ti Ru Ti Ru Ti Ru Ti Ru Ti Ru Ti Ru Ti Ru Ti Ru Ti Ru Ti Ru Ti Ru Ti Ru", "substrate_atoms": 36, "positions_from_the_learned_potential_A": [[2.34, 6.09, 7.43], [6.93, 0.31, 8.13], [1.87, 3.65, 8.22], [-0.09, 2.57, 7.09], [-1.19, 6.0, 9.6], [-0.84, 3.4, 9.38], [3.65, 0.07, 9.59], [3.84, 2.68, 9.62], [0.06, 2.6, 11.68], [2.49, 3.47, 11.66], [4.92, 6.9, 11.72], [2.44, 6.05, 11.75], [3.66, 2.57, 13.8], [1.26, 6.93, 13.84], [-1.2, 3.47, 13.84], [-1.17, 6.1, 13.88], [2.5, 6.1, 15.93], [-2.41, 6.93, 15.97], [2.47, 3.47, 15.97], [-0.01, 2.57, 16.0], [-1.21, 6.04, 18.06], [-1.2, 3.47, 18.09], [1.26, 6.93, 18.09], [3.71, 2.63, 18.13], [0.05, 2.61, 20.17], [2.46, 3.48, 20.18], [4.94, 6.92, 20.23], [2.47, 6.03, 20.25], [3.64, 2.54, 22.24], [1.21, 6.92, 22.3], [6.07, 3.47, 22.24], [-1.21, 6.09, 22.45], [2.42, 5.98, 24.38], [-2.33, 6.76, 24.69], [2.96, 3.21, 24.71], [0.01, 2.56, 24.36], [0.02, 0.05, 37.71], [2.5, 6.11, 37.53], [3.71, 5.25, 35.53], [6.13, 0.92, 35.47], [0.01, 0.05, 33.3], [2.49, 6.11, 33.27], [3.71, 5.25, 31.11], [6.13, 0.92, 31.1], [0.01, 0.05, 28.89], [2.48, 6.12, 28.88], [3.76, 5.24, 26.71], [6.12, 0.93, 26.74], [0.05, 5.25, 37.71], [4.93, 4.38, 37.53], [-1.19, 3.52, 35.53], [-1.18, 6.12, 35.47], [0.04, 5.25, 33.3], [4.93, 4.38, 33.27], [-1.19, 3.52, 31.12], [-1.18, 6.12, 31.12], [0.05, 5.25, 28.9], [4.93, 4.38, 28.95], [6.06, 3.56, 26.69], [-1.18, 6.12, 26.91], [4.92, 1.79, 37.71], [2.47, 0.91, 37.53], [3.68, 0.05, 35.53], [3.7, 2.65, 35.47], [4.91, 1.78, 33.3], [2.46, 0.91, 33.27], [3.68, 0.05, 31.12], [3.69, 2.65, 31.12], [4.92, 1.78, 28.92], [2.46, 0.92, 28.95], [3.62, 0.12, 26.69], [3.68, 2.66, 26.9], [2.48, 3.52, 37.71], [0.03, 2.65, 37.53], [1.25, 1.78, 35.53], [1.26, 4.38, 35.47], [2.48, 3.52, 33.3], [0.03, 2.65, 33.27], [1.25, 1.78, 31.11], [1.26, 4.38, 31.1], [2.46, 3.53, 28.89], [0.02, 2.65, 28.88], [1.28, 1.74, 26.72], [1.23, 4.39, 26.71]], "relaxed_positions_A": [[2.34, 6.09, 7.43], [6.93, 0.31, 8.13], [1.87, 3.65, 8.22], [-0.09, 2.57, 7.09], [-1.19, 6.0, 9.6], [-0.84, 3.4, 9.38], [3.65, 0.07, 9.59], [3.84, 2.68, 9.62], [0.06, 2.6, 11.68], [2.49, 3.47, 11.66], [4.92, 6.9, 11.72], [2.44, 6.05, 11.75], [3.66, 2.57, 13.8], [1.26, 6.93, 13.84], [-1.2, 3.47, 13.84], [-1.17, 6.1, 13.88], [2.5, 6.1, 15.93], [-2.41, 6.93, 15.97], [2.47, 3.47, 15.97], [-0.01, 2.57, 16.0], [-1.21, 6.04, 18.06], [-1.2, 3.47, 18.09], [1.26, 6.93, 18.09], [3.71, 2.63, 18.13], [0.03, 2.61, 20.15], [2.45, 3.45, 20.2], [4.94, 6.91, 20.24], [2.46, 6.01, 20.24], [3.61, 2.52, 22.27], [1.19, 6.9, 22.26], [6.03, 3.46, 22.23], [-1.23, 6.08, 22.45], [2.38, 5.95, 24.37], [-2.35, 6.76, 24.75], [2.9, 3.23, 24.74], [0.0, 2.52, 24.33], [0.04, 0.06, 37.77], [2.52, 6.12, 37.59], [3.73, 5.26, 35.59], [6.15, 0.93, 35.52], [0.03, 0.06, 33.35], [2.51, 6.12, 33.33], [3.73, 5.26, 31.14], [6.15, 0.93, 31.15], [0.04, 0.06, 28.94], [2.5, 6.13, 28.94], [3.78, 5.27, 26.73], [6.13, 0.95, 26.88], [0.07, 5.26, 37.77], [4.95, 4.39, 37.59], [-1.17, 3.53, 35.59], [-1.16, 6.13, 35.52], [0.06, 5.26, 33.35], [4.95, 4.39, 33.33], [-1.17, 3.53, 31.15], [-1.16, 6.13, 31.16], [0.07, 5.25, 28.94], [4.94, 4.39, 28.99], [6.1, 3.58, 26.67], [-1.16, 6.13, 26.93], [4.94, 1.8, 37.77], [2.49, 0.92, 37.59], [3.7, 0.06, 35.59], [3.72, 2.66, 35.52], [4.93, 1.79, 33.35], [2.48, 0.92, 33.33], [3.7, 0.06, 31.15], [3.72, 2.66, 31.17], [4.94, 1.79, 28.96], [2.49, 0.94, 28.99], [3.63, 0.12, 26.68], [3.71, 2.67, 26.9], [2.5, 3.53, 37.77], [0.05, 2.66, 37.59], [1.27, 1.79, 35.59], [1.28, 4.39, 35.52], [2.5, 3.53, 33.35], [0.05, 2.66, 33.33], [1.27, 1.79, 31.14], [1.28, 4.39, 31.15], [2.49, 3.53, 28.93], [0.05, 2.67, 28.93], [1.28, 1.74, 26.72], [1.26, 4.4, 26.78]], "largest_force_eV_per_A": 0.046}, "run_times": ["structure search with the learned potential PET-MAD and D3 (84 atoms): 154 s on 16 vCPUs (AMD EPYC).", "r²SCAN+rVV10 potentials and edges of a bulk crystal in our DFT code (8 atoms): 8 s on 16 vCPUs (AMD EPYC).", "HSE06 band edges of a bulk crystal in our DFT code (8 atoms): 17 s on 16 vCPUs (AMD EPYC).", "r²SCAN+rVV10 relaxation of a slab in our DFT code, 3 runs (36 to 84 atoms): 31 to 196 s each on 16 vCPUs (AMD EPYC).", "r²SCAN+rVV10 single point of a slab in our DFT code, 3 runs (36 to 84 atoms): 48 to 496 s each on 16 vCPUs (AMD EPYC, Intel Xeon)."]}